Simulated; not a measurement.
{"formula": "Fr2AsBr5", "space_group": "I4mm", "property": "band gap", "method": {"name": "HSE06, without phonons or spin–orbit coupling, but for the values that name the coupling", "program": "dft", "known_error": "In our tests on 150 semiconductors to which it gave 1 to 4 eV, HSE06 missed the measured gap by 0.3 eV on average, and was up to about 1 eV too narrow in ionic ones."}, "notes": ["The change that spin–orbit coupling makes to the gap is from HSE06 made self-consistent with it.", "Coordinates of k are in the reciprocal axes of the conventional cell.", "The remaining notes are on the crystal's structure and ground state.", "Nearly all the compounds of Fr from which the hull is built are copies of like elements' compounds, so a missing competing phase is likelier than usual."], "values": {"band_gap_eV": 3.36, "gap_type": "indirect", "valence_top_at": "zone-boundary point k = (0.5, 0.5, 0.5)", "conduction_bottom_at": "zone-boundary point k = (0.5, 0, 0.5)", "least_direct_gap_eV": 3.6, "least_direct_gap_at": "zone-boundary point k = (0.5, 0, 0.5)", "band_gap_with_spin_orbit_eV": 3.33, "least_direct_gap_with_spin_orbit_eV": 3.55}, "structure": {"cell": {"a": 7.994, "c": 9.939}, "sites": [["Fr", "4b", 0, 0.5, 0], ["As", "2a", 0, 0, 0.2336], ["Br", "2a", 0, 0, 0.9948], ["Br", "8c", 0.2353, 0.2353, 0.25]], "relaxed_in": "r²SCAN+rVV10", "starting_structure": "a guess, made by putting other elements into another crystal's structure, with its cell estimated from like compounds, by learned potentials and a fit to DFT's volumes"}, "ground_state": {"method": "r²SCAN+rVV10", "program": "dft", "energy_above_hull_meV_per_atom": 43, "band_gap_eV": 2.77, "band_gap_with_spin_orbit_eV": 2.74, "magnetic_order": "none"}, "run_times": {"this_property": ["HSE06 single point with band energies, 2 runs (8 atoms): 9 s (16 k-points, bands at 2 k-points) and 12 s (3×3×3 k-mesh, bands at 4 k-points) on 16 vCPUs (AMD EPYC).", "HSE06+SOC single point with band energies (8 atoms, 16 k-points, bands at 2 k-points): 3.0 min on 32 vCPUs (AMD EPYC).", "Together these used 1.7 vCPU-hours."]}}